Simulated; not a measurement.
{"material": "F-43m AlP(110) on Pmc2₁ ScAlN₂(110) [wurtzite (10-10)]", "family": "junctions of semiconductors and insulators", "design": {"substrate": "ScAlN2", "film": "AlP", "fit": 1}, "method": "One abrupt interface between two stoichiometric slabs in vacuum, at 0 K, with the film strained to the substrate. Indices are on the axes of each space group's standard setting. Each crystal was relaxed beforehand in r²SCAN+rVV10 in VASP. The learned potential PET-MAD ranked its faces and endings, and with D3 chose the arrangement, and but for magnetic metals and some other magnets set the film's thinning and inner displacements and each slab's far face, which DFT holds as they are. r²SCAN+rVV10 in our DFT code (PAW, 480 eV, dipole correction) relaxed up to 6 Å on each side of the interface, and the same atoms of each slab alone, for up to three pairs of endings. The values are those of the pair with the highest work of separation less the cost of its two cuts, which is the potential's less what the bare slabs gain in DFT. Band edges are those of the unstrained bulk crystals in HSE06, plus any spin–orbit shift from r²SCAN in VASP, lined up by the atoms' potentials in each slab's middle, and followed to the interface along any field there.", "check_against_measurements": {"summary": "The valence offsets were compared with published measurements on 103 pairs, whatever face was measured, and the conduction offsets on 40, many of them derived from measured gaps. They were 0.91 and 0.93 eV off (root mean square). Half of the valence offsets were within 0.38 eV, but 19 missed by over 1 eV, and the worst by 3.9 eV. Sorted afterwards, those with a face that is said to be made neutral by a partly filled plane, or with a warning of a field, did no better than predicting no change, and those with a gap of over 6 eV were about 1.2 eV off. The work and the dipole are unchecked. About a fifth of the library was added after this comparison: most of its magnets, ordered alloys and semimetals, every crystal of over 24 atoms, and those with Pr, Nd or a noble gas.", "properties": {"valence offset": {"bar": "missed, with a mean error in a change of 0.92 eV, against a bar of 0.35 and 1.76 for predicting no change", "least_change_taken_as_resolved": "0.95 eV"}, "conduction offset": {"bar": "missed, with a mean error in a change of 0.70 eV, against a bar of 0.35 and 1.42 for predicting no change", "least_change_taken_as_resolved": "0.95 eV"}}}, "known_limit": "Our DFT code often warns that a k-mesh, which is shifted off Γ, lacks the crystal's symmetry. For 107 bulk crystals with that warning, the HSE06 gaps were within 0.1 eV of VASP's. Its effect on the slabs is untested.", "warnings": ["ScAlN₂ is a small ordered cell, which stands for a crystal whose mixed atoms are usually disordered. Its gap and band edges may differ from a random one's by a few tenths of an eV.", "Nothing tests how far the two crystals would react in time, or whether this interface could be grown. Other faces, endings or oxygen contents can give very different values."], "caution": "Some of these results are doubtful; see the notes after them.", "substrate": {"formula": "ScAlN2", "space_group": "Pmc2_1", "lattice_lengths_A": [3.322, 5.916, 4.934], "face": "(110)", "cells_in_the_ending": 1, "outer_planes_before_relaxing": "ScAlN₂, ScAlN₂ at 1.0 Å, ScAlN₂ at 3.0 Å", "on_the_relaxed_bare_face": "each element's outermost atom lies at a depth of 0.0 Å for Sc, 0.1 Å for N and 0.5 Å for Al", "hse06_gap_eV": 4.21, "r2scan_rvv10_gap_without_spin_orbit_coupling_eV": 3.37, "spin_orbit_coupling_included": false, "bare_ionisation_energy_eV": 5.17, "bare_electron_affinity_eV": 0.96}, "film": {"formula": "AlP", "space_group": "F-43m", "lattice_lengths_A": [5.464, 5.464, 5.464], "face": "(110)", "cells_in_the_ending": 1, "outer_planes_before_relaxing": "AlP, AlP at 1.9 Å", "on_the_relaxed_bare_face": "each element's outermost atom lies at a depth of 0.0 Å for P and 0.6 Å for Al", "note": "The lattice lengths are the unstrained crystal's, and the bare levels the strained film's.", "hse06_gap_eV": 2.27, "r2scan_rvv10_gap_without_spin_orbit_coupling_eV": 1.86, "spin_orbit_coupling_included": false, "bare_ionisation_energy_eV": 6.43, "bare_electron_affinity_eV": 4.17}, "fit": "3 cells of AlP(110) on 2 of ScAlN₂(110), with [1-1-2] along [1-10], in 66.9 Å² and 172 atoms; the film is strained by +4.3% and +1.4% in the plane and −1.2% along its normal", "values": {"valence_offset_eV": 1.18, "conduction_offset_eV": -0.77, "work_of_separation_J_per_m2": 1.55, "shortest_distance_across_A": 1.89, "interface_dipole_eV": 2.44, "alignment": "straddling (type I), with the lower conduction edge in AlP and the higher valence edge in AlP"}, "standard_errors": {}, "definitions": {"valence_offset_eV": "The film's valence edge less the substrate's.", "conduction_offset_eV": "The film's conduction edge less the substrate's.", "work_of_separation_J_per_m2": "The energy to part the interface into two relaxed slabs, with the film still strained.", "shortest_distance_across_A": "The shortest distance between an atom of the substrate and one of the film.", "interface_dipole_eV": "How far joining raises the film's levels against the substrate's, from where a common vacuum level puts them."}, "search": ["the learned potential PET-MAD, with D3's dispersion, relaxed 32 placings, and has a work of separation of 1.55 J/m² for this one", "ScAlN₂ ends, before relaxing and in one cell of its face, in ScAlN₂, ScAlN₂ at 1.0 Å, ScAlN₂ at 3.0 Å", "AlP ends, before relaxing and in one cell of its face, in AlP, AlP at 1.9 Å", "ScAlN₂'s indices are on its ordered cell's axes, and its (110) is the (10-10) face of its parent wurtzite"], "other_endings": [], "bonding": "shortest distance across 1.89 Å (Al–N, the film's atom first); contacts within 1.17 times their covalent radii and 0.7 Å of both atoms' shortest: Al–N 4.5 per nm² at 1.89–1.96 Å, P–Al 1.5 per nm² at 2.35 Å, Al–Al 1.5 per nm² at 2.53 Å, P–Sc 3.0 per nm² at 2.72–2.82 Å, Al–Sc 1.5 per nm² at 3.21 Å", "structure": {"cell_A": [[0.0, 6.784, 0.0], [-9.868, 0.0, 0.0], [0.0, 0.0, 51.2]], "symbols": "N Sc Al N N Al Sc N N Sc Al N N Al Sc N N Sc Al N N Al Sc N N Sc Al N N Al Sc N N Sc Al N N Al Sc N N Sc Al N N Al Sc N N Sc Al N N Al Sc N N Sc Al N N Al Sc N N Sc Al N N Al Sc N N Sc Al N N Al Sc N N Sc Al N N Al Sc N N Sc Al N N Al Sc N N Sc Al N N Al Sc N N Sc Al N N Al Sc N Al P Al P Al P Al P Al P Al P Al P Al P Al P Al P Al P Al P Al P Al P Al P Al P Al P Al P Al P Al P Al P Al P Al P Al P Al P Al P Al P Al P Al P Al P", "substrate_atoms": 112, "positions_from_the_learned_potential_A": [[-0.44, 4.73, 6.86], [-2.42, 4.68, 6.7], [-2.27, 1.22, 7.18], [-0.53, 1.12, 6.82], [-3.0, 6.41, 7.64], [-4.9, 6.36, 7.67], [-0.01, 2.88, 7.69], [-2.77, 2.9, 7.8], [-0.33, 6.38, 9.63], [-2.48, 6.29, 9.66], [-2.37, 2.87, 9.71], [-0.5, 2.75, 9.72], [-2.96, 1.3, 10.53], [-4.86, 1.21, 10.6], [-0.01, 4.52, 10.64], [-2.78, 4.48, 10.68], [-0.31, 1.23, 12.5], [-2.47, 1.18, 12.52], [-2.38, 4.5, 12.57], [-0.5, 4.39, 12.63], [-2.96, 2.95, 13.44], [-4.84, 2.85, 13.49], [-0.0, 6.16, 13.54], [-2.77, 6.12, 13.56], [-0.31, 2.85, 15.4], [-2.47, 2.81, 15.42], [-2.38, 6.12, 15.46], [-0.5, 6.02, 15.52], [-2.96, 4.58, 16.33], [-4.84, 4.47, 16.39], [-0.0, 1.0, 16.44], [-2.77, 0.96, 16.46], [-0.31, 4.48, 18.29], [-2.47, 4.44, 18.32], [-2.38, 0.96, 18.36], [-0.5, 0.86, 18.42], [-2.96, 6.2, 19.23], [-4.84, 6.1, 19.29], [-0.0, 2.63, 19.33], [-2.77, 2.59, 19.35], [-0.31, 6.15, 21.19], [-2.46, 6.13, 21.23], [-2.38, 2.6, 21.22], [-0.49, 2.5, 21.32], [-2.98, 1.12, 22.18], [-4.86, 0.97, 22.19], [-0.01, 4.3, 22.18], [-2.79, 4.21, 22.15], [-0.29, 0.99, 24.1], [-2.47, 1.11, 24.16], [-2.41, 4.27, 24.02], [-0.57, 4.11, 24.15], [-3.15, 2.97, 25.21], [-4.91, 2.71, 24.72], [-0.36, 5.92, 25.18], [-2.63, 5.96, 24.7], [-5.37, 4.73, 6.86], [-7.35, 4.68, 6.7], [-7.2, 1.22, 7.18], [-5.46, 1.12, 6.82], [-7.93, 6.41, 7.64], [-9.83, 6.36, 7.67], [-4.94, 2.88, 7.69], [-7.7, 2.9, 7.8], [-5.26, 6.38, 9.63], [-7.41, 6.29, 9.66], [-7.3, 2.87, 9.71], [-5.43, 2.75, 9.72], [-7.9, 1.3, 10.53], [-9.79, 1.21, 10.6], [-4.94, 4.52, 10.64], [-7.71, 4.48, 10.68], [-5.24, 1.23, 12.5], [-7.4, 1.18, 12.52], [-7.31, 4.5, 12.57], [-5.43, 4.39, 12.63], [-7.9, 2.95, 13.44], [-9.78, 2.85, 13.49], [-4.94, 6.16, 13.54], [-7.71, 6.12, 13.56], [-5.24, 2.85, 15.4], [-7.4, 2.81, 15.42], [-7.31, 6.12, 15.46], [-5.43, 6.02, 15.52], [-7.9, 4.58, 16.33], [-9.78, 4.47, 16.39], [-4.94, 1.0, 16.44], [-7.71, 0.96, 16.46], [-5.24, 4.48, 18.29], [-7.4, 4.44, 18.32], [-7.31, 0.96, 18.36], [-5.43, 0.86, 18.42], [-7.9, 6.2, 19.23], [-9.78, 6.1, 19.29], [-4.94, 2.63, 19.33], [-7.71, 2.59, 19.35], [-5.25, 6.17, 21.17], [-7.42, 6.13, 21.2], [-7.32, 2.59, 21.24], [-5.44, 2.51, 21.33], [-7.88, 1.07, 22.24], [-9.77, 0.97, 22.19], [-4.92, 4.34, 22.12], [-7.73, 4.24, 22.11], [-5.27, 0.98, 24.14], [-7.5, 0.86, 24.26], [-7.32, 4.3, 23.93], [-5.45, 4.33, 24.1], [-7.8, 2.84, 25.05], [-9.69, 2.61, 24.93], [-4.61, 5.96, 25.23], [-8.12, 5.68, 24.99], [-8.88, 1.53, 43.92], [-0.04, 6.3, 44.5], [-9.13, 5.24, 42.53], [-0.11, 3.0, 42.46], [-9.12, 1.85, 40.54], [-0.09, 6.38, 40.56], [-9.12, 5.25, 38.65], [-0.11, 3.0, 38.65], [-9.12, 1.86, 36.74], [-0.11, 6.4, 36.74], [-9.12, 5.25, 34.83], [-0.11, 3.0, 34.83], [-9.12, 1.86, 32.92], [-0.11, 6.4, 32.92], [-9.18, 5.32, 30.89], [-0.09, 3.03, 31.03], [-9.28, 1.82, 29.09], [-0.09, 6.38, 28.89], [-8.07, 4.29, 26.35], [-0.21, 3.08, 27.2], [-5.59, 3.8, 43.92], [-6.62, 1.78, 44.5], [-5.84, 0.72, 42.53], [-6.69, 5.26, 42.46], [-5.83, 4.11, 40.54], [-6.67, 1.85, 40.56], [-5.83, 0.73, 38.65], [-6.69, 5.27, 38.65], [-5.83, 4.12, 36.74], [-6.69, 1.87, 36.74], [-5.83, 0.73, 34.83], [-6.69, 5.27, 34.83], [-5.83, 4.12, 32.92], [-6.69, 1.87, 32.92], [-5.83, 0.71, 31.09], [-6.7, 5.26, 31.04], [-5.64, 4.05, 29.29], [-6.81, 1.94, 29.24], [-5.63, 0.45, 28.0], [-6.16, 5.11, 27.32], [-2.3, 6.06, 43.92], [-3.33, 4.04, 44.5], [-2.55, 2.98, 42.53], [-3.4, 0.74, 42.46], [-2.54, 6.37, 40.54], [-3.38, 4.11, 40.56], [-2.54, 2.99, 38.65], [-3.4, 0.74, 38.65], [-2.54, 6.38, 36.74], [-3.4, 4.14, 36.74], [-2.54, 2.99, 34.83], [-3.4, 0.74, 34.83], [-2.54, 6.38, 32.92], [-3.4, 4.14, 32.92], [-2.5, 2.95, 31.03], [-3.4, 0.71, 31.03], [-2.45, 6.33, 29.15], [-3.28, 4.06, 29.1], [-2.63, 2.88, 27.03], [-3.47, 0.68, 27.34]], "relaxed_positions_A": [[-0.44, 4.73, 6.86], [-2.42, 4.68, 6.7], [-2.27, 1.22, 7.18], [-0.53, 1.12, 6.82], [-3.0, 6.41, 7.64], [-4.9, 6.36, 7.67], [-0.01, 2.88, 7.69], [-2.77, 2.9, 7.8], [-0.33, 6.38, 9.63], [-2.48, 6.29, 9.66], [-2.37, 2.87, 9.71], [-0.5, 2.75, 9.72], [-2.96, 1.3, 10.53], [-4.86, 1.21, 10.6], [-0.01, 4.52, 10.64], [-2.78, 4.48, 10.68], [-0.31, 1.23, 12.5], [-2.47, 1.18, 12.52], [-2.38, 4.5, 12.57], [-0.5, 4.39, 12.63], [-2.96, 2.95, 13.44], [-4.84, 2.85, 13.49], [-0.0, 6.16, 13.54], [-2.77, 6.12, 13.56], [-0.31, 2.85, 15.4], [-2.47, 2.81, 15.42], [-2.38, 6.12, 15.46], [-0.5, 6.02, 15.52], [-2.96, 4.58, 16.33], [-4.84, 4.47, 16.39], [-0.0, 1.0, 16.44], [-2.77, 0.96, 16.46], [-0.31, 4.48, 18.29], [-2.47, 4.44, 18.32], [-2.38, 0.96, 18.36], [-0.5, 0.86, 18.42], [-2.96, 6.2, 19.23], [-4.84, 6.1, 19.29], [-0.0, 2.63, 19.33], [-2.77, 2.59, 19.35], [-0.32, 6.15, 21.19], [-2.47, 6.13, 21.25], [-2.37, 2.59, 21.22], [-0.48, 2.49, 21.31], [-2.98, 1.12, 22.19], [-4.86, 0.97, 22.2], [-0.02, 4.29, 22.18], [-2.79, 4.21, 22.13], [-0.28, 0.98, 24.11], [-2.45, 1.11, 24.18], [-2.41, 4.26, 24.0], [-0.57, 4.08, 24.14], [-3.16, 2.98, 25.2], [-4.94, 2.7, 24.76], [-0.36, 5.9, 25.2], [-2.61, 5.95, 24.66], [-5.37, 4.73, 6.86], [-7.35, 4.68, 6.7], [-7.2, 1.22, 7.18], [-5.46, 1.12, 6.82], [-7.93, 6.41, 7.64], [-9.83, 6.36, 7.67], [-4.94, 2.88, 7.69], [-7.7, 2.9, 7.8], [-5.26, 6.38, 9.63], [-7.41, 6.29, 9.66], [-7.3, 2.87, 9.71], [-5.43, 2.75, 9.72], [-7.9, 1.3, 10.53], [-9.79, 1.21, 10.6], [-4.94, 4.52, 10.64], [-7.71, 4.48, 10.68], [-5.24, 1.23, 12.5], [-7.4, 1.18, 12.52], [-7.31, 4.5, 12.57], [-5.43, 4.39, 12.63], [-7.9, 2.95, 13.44], [-9.78, 2.85, 13.49], [-4.94, 6.16, 13.54], [-7.71, 6.12, 13.56], [-5.24, 2.85, 15.4], [-7.4, 2.81, 15.42], [-7.31, 6.12, 15.46], [-5.43, 6.02, 15.52], [-7.9, 4.58, 16.33], [-9.78, 4.47, 16.39], [-4.94, 1.0, 16.44], [-7.71, 0.96, 16.46], [-5.24, 4.48, 18.29], [-7.4, 4.44, 18.32], [-7.31, 0.96, 18.36], [-5.43, 0.86, 18.42], [-7.9, 6.2, 19.23], [-9.78, 6.1, 19.29], [-4.94, 2.63, 19.33], [-7.71, 2.59, 19.35], [-5.25, 6.17, 21.17], [-7.42, 6.12, 21.21], [-7.32, 2.58, 21.25], [-5.44, 2.51, 21.32], [-7.87, 1.07, 22.23], [-9.76, 0.96, 22.2], [-4.92, 4.32, 22.12], [-7.74, 4.23, 22.1], [-5.28, 0.97, 24.14], [-7.51, 0.85, 24.28], [-7.32, 4.3, 23.92], [-5.45, 4.33, 24.08], [-7.78, 2.83, 25.04], [-9.68, 2.6, 24.94], [-4.59, 5.95, 25.21], [-8.13, 5.67, 24.98], [-8.87, 1.54, 43.9], [-0.02, 6.31, 44.48], [-9.11, 5.25, 42.51], [-0.1, 3.01, 42.44], [-9.1, 1.85, 40.52], [-0.08, 6.38, 40.54], [-9.11, 5.26, 38.63], [-0.1, 3.01, 38.63], [-9.11, 1.87, 36.72], [-0.1, 6.4, 36.72], [-9.11, 5.26, 34.81], [-0.1, 3.01, 34.81], [-9.11, 1.87, 32.9], [-0.1, 6.4, 32.9], [-9.18, 5.33, 30.86], [-0.08, 3.04, 31.01], [-9.29, 1.84, 29.06], [-0.09, 6.38, 28.84], [-8.05, 4.27, 26.34], [-0.22, 3.14, 27.19], [-5.58, 3.8, 43.9], [-6.6, 1.78, 44.48], [-5.82, 0.73, 42.51], [-6.68, 5.27, 42.44], [-5.82, 4.12, 40.52], [-6.66, 1.86, 40.54], [-5.82, 0.73, 38.63], [-6.67, 5.27, 38.63], [-5.82, 4.13, 36.72], [-6.67, 1.88, 36.72], [-5.82, 0.73, 34.81], [-6.67, 5.27, 34.81], [-5.82, 4.13, 32.9], [-6.67, 1.88, 32.9], [-5.82, 0.7, 31.07], [-6.7, 5.27, 31.02], [-5.63, 4.04, 29.29], [-6.81, 1.94, 29.21], [-5.64, 0.45, 27.95], [-6.11, 5.08, 27.29], [-2.29, 6.06, 43.9], [-3.31, 4.05, 44.48], [-2.54, 2.99, 42.51], [-3.39, 0.75, 42.44], [-2.53, 6.38, 40.52], [-3.37, 4.12, 40.54], [-2.53, 3.0, 38.63], [-3.39, 0.75, 38.63], [-2.53, 6.39, 36.72], [-3.39, 4.14, 36.72], [-2.53, 3.0, 34.81], [-3.39, 0.75, 34.81], [-2.53, 6.39, 32.9], [-3.39, 4.14, 32.9], [-2.48, 2.96, 31.01], [-3.38, 0.73, 31.0], [-2.46, 6.34, 29.12], [-3.28, 4.07, 29.07], [-2.65, 2.91, 27.02], [-3.47, 0.7, 27.3]], "largest_force_eV_per_A": 0.063}, "notes_on_the_results": {"warnings": ["The joined cell has rearranged, moving an atom of Al in AlP by 1.7 Å, and another search could end elsewhere."]}, "run_times": ["structure search with the learned potential PET-MAD and D3 (172 atoms): 366 s on 16 vCPUs (AMD EPYC).", "r²SCAN+rVV10 potentials and edges of a bulk crystal in our DFT code, 2 runs (2 to 8 atoms): 4 to 12 s each on 16 vCPUs (AMD EPYC).", "HSE06 band edges of a bulk crystal in our DFT code, 2 runs (2 to 8 atoms): 4 to 5 s each on 16 vCPUs (AMD EPYC).", "r²SCAN+rVV10 relaxation of a slab in our DFT code, 3 runs (60 to 172 atoms): 28 to 422 s each on 16 vCPUs (AMD EPYC).", "r²SCAN+rVV10 single point of a slab in our DFT code, 3 runs (60 to 172 atoms): 25 to 129 s each on 16 vCPUs (AMD EPYC)."]}